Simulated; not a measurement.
{"material": "P4₂/mnm SnO₂(101) on Pnma Mg₂SiO₄(100)", "family": "junctions of semiconductors and insulators", "design": {"substrate": "Mg2SiO4", "film": "SnO2", "fit": 1}, "method": "One abrupt interface between two stoichiometric slabs in vacuum, at 0 K, with the film strained to the substrate. Indices are on the axes of each space group's standard setting. Each crystal was relaxed beforehand in r²SCAN+rVV10 in VASP. The learned potential PET-MAD ranked its faces and endings, and with D3 chose the arrangement, and but for magnetic metals and some other magnets set the film's thinning and inner displacements and each slab's far face, which DFT holds as they are. r²SCAN+rVV10 in our DFT code (PAW, 480 eV, dipole correction) relaxed up to 6 Å on each side of the interface, and the same atoms of each slab alone, for up to three pairs of endings. The values are those of the pair with the highest work of separation less the cost of its two cuts, which is the potential's less what the bare slabs gain in DFT. Band edges are those of the unstrained bulk crystals in HSE06, plus any spin–orbit shift from r²SCAN in VASP, lined up by the atoms' potentials in each slab's middle, and followed to the interface along any field there.", "check_against_measurements": {"summary": "The valence offsets were compared with published measurements on 103 pairs, whatever face was measured, and the conduction offsets on 40, many of them derived from measured gaps. They were 0.91 and 0.93 eV off (root mean square). Half of the valence offsets were within 0.38 eV, but 19 missed by over 1 eV, and the worst by 3.9 eV. Sorted afterwards, those with a face that is said to be made neutral by a partly filled plane, or with a warning of a field, did no better than predicting no change, and those with a gap of over 6 eV were about 1.2 eV off. The work and the dipole are unchecked. About a fifth of the library was added after this comparison: most of its magnets, ordered alloys and semimetals, every crystal of over 24 atoms, and those with Pr, Nd or a noble gas.", "properties": {"valence offset": {"bar": "missed, with a mean error in a change of 0.92 eV, against a bar of 0.35 and 1.76 for predicting no change", "least_change_taken_as_resolved": "0.95 eV"}, "conduction offset": {"bar": "missed, with a mean error in a change of 0.70 eV, against a bar of 0.35 and 1.42 for predicting no change", "least_change_taken_as_resolved": "0.95 eV"}}}, "warnings": ["Only those faces of Mg₂SiO₄ that have small cells were tried, so it may have one of lower energy.", "Nothing tests how far the two crystals would react in time, or whether this interface could be grown. Other faces, endings or oxygen contents can give very different values."], "substrate": {"formula": "Mg2SiO4", "space_group": "Pnma", "lattice_lengths_A": [10.116, 5.941, 4.739], "face": "(100)", "cells_in_the_ending": 1, "outer_planes_before_relaxing": "Mg, O₂ at 0.6 Å, SiO at 1.3 Å, O at 1.7 Å", "on_the_relaxed_bare_face": "each element's outermost atom lies at a depth of 0.0 Å for Mg, 0.2 Å for O and 0.9 Å for Si", "hse06_gap_eV": 6.78, "r2scan_rvv10_gap_without_spin_orbit_coupling_eV": 5.67, "spin_orbit_coupling_included": false, "bare_ionisation_energy_eV": 6.57, "bare_electron_affinity_eV": -0.21}, "film": {"formula": "SnO2", "space_group": "P4_2/mnm", "lattice_lengths_A": [4.752, 4.752, 3.205], "face": "(101)", "cells_in_the_ending": 1, "outer_planes_before_relaxing": "O₂, Sn₂ at 0.8 Å, O₂ at 1.6 Å, O₂ at 2.7 Å", "on_the_relaxed_bare_face": "each element's outermost atom lies at a depth of 0.0 Å for O and 0.9 Å for Sn", "note": "The lattice lengths are the unstrained crystal's, and the bare levels the strained film's.", "hse06_gap_eV": 2.85, "r2scan_rvv10_gap_without_spin_orbit_coupling_eV": 1.75, "spin_orbit_coupling_included": true, "bare_ionisation_energy_eV": 8.66, "bare_electron_affinity_eV": 5.8}, "fit": "1 cell of SnO₂(101) on 1 of Mg₂SiO₄(100), with [010] along [001], in 28.2 Å² and 98 atoms; the film is strained by +3.6% and −0.3% in the plane and −1.2% along its normal", "values": {"valence_offset_eV": 0.11, "conduction_offset_eV": -3.81, "work_of_separation_J_per_m2": 1.83, "shortest_distance_across_A": 1.96, "interface_dipole_eV": 2.2, "alignment": "between types I and II, as the two valence edges are nearly level"}, "standard_errors": {}, "definitions": {"valence_offset_eV": "The film's valence edge less the substrate's.", "conduction_offset_eV": "The film's conduction edge less the substrate's.", "work_of_separation_J_per_m2": "The energy to part the interface into two relaxed slabs, with the film still strained.", "shortest_distance_across_A": "The shortest distance between an atom of the substrate and one of the film.", "interface_dipole_eV": "How far joining raises the film's levels against the substrate's, from where a common vacuum level puts them."}, "search": ["the learned potential PET-MAD, with D3's dispersion, relaxed 32 placings, and has a work of separation of 1.90 J/m² for this one", "Mg₂SiO₄ ends, before relaxing and in one cell of its face, in Mg, O₂ at 0.6 Å, SiO at 1.3 Å, O at 1.7 Å", "SnO₂ ends, before relaxing and in one cell of its face, in O₂, Sn₂ at 0.8 Å, O₂ at 1.6 Å, O₂ at 2.7 Å"], "other_endings": [], "bonding": "shortest distance across 1.96 Å (O–Mg, the film's atom first); contacts within 1.17 times their covalent radii and 0.7 Å of both atoms' shortest: O–Mg 7.1 per nm² at 1.96–2.26 Å, Sn–O 3.6 per nm² at 2.10 Å", "structure": {"cell_A": [[4.739, 0.0, 0.0], [0.0, 5.941, 0.0], [0.0, 0.0, 51.2]], "symbols": "Mg O O Si O O Mg Mg O O Si O O Mg Mg O O Si O O Mg Mg O O Si O O Mg Mg O O Si O O Mg Mg O O Si O O Mg Mg O O Si O O Mg Mg O O Si O O Mg O O Sn Sn O O O O Sn Sn O O O O Sn Sn O O O O Sn Sn O O O O Sn Sn O O O O Sn Sn O O O O Sn Sn O O", "substrate_atoms": 56, "positions_from_the_learned_potential_A": [[2.18, 4.46, 6.79], [1.32, 0.15, 7.0], [1.33, 2.82, 7.0], [1.98, 1.49, 7.68], [3.56, 1.49, 7.83], [3.47, 4.46, 8.18], [4.7, 2.93, 8.66], [4.7, 0.05, 8.66], [1.27, 1.49, 9.2], [1.12, 4.46, 9.58], [2.72, 4.46, 9.68], [3.43, 5.75, 10.37], [3.43, 3.16, 10.37], [2.39, 1.49, 10.91], [0.05, 4.46, 11.48], [1.06, 0.19, 12.09], [1.06, 2.78, 12.09], [0.35, 1.49, 12.79], [3.47, 1.49, 12.82], [3.69, 4.46, 13.2], [2.37, 2.97, 13.74], [2.37, 0.0, 13.74], [1.05, 1.49, 14.29], [1.27, 4.46, 14.67], [4.39, 4.46, 14.7], [3.68, 5.75, 15.4], [3.68, 3.16, 15.4], [4.7, 1.49, 16.01], [2.33, 4.46, 16.54], [1.31, 0.19, 17.15], [1.31, 2.78, 17.15], [2.02, 1.49, 17.85], [3.64, 1.49, 17.88], [3.42, 4.46, 18.25], [0.0, 2.97, 18.8], [0.0, 0.0, 18.8], [1.32, 1.49, 19.35], [1.1, 4.46, 19.73], [2.72, 4.46, 19.75], [3.43, 5.75, 20.46], [3.43, 3.16, 20.46], [2.41, 1.48, 21.07], [0.03, 4.46, 21.68], [1.05, 0.21, 22.13], [1.06, 2.78, 22.12], [0.36, 1.49, 22.85], [3.48, 1.51, 22.92], [3.7, 4.39, 23.5], [2.29, 3.05, 23.79], [2.43, 0.03, 23.91], [1.11, 1.52, 24.31], [1.28, 4.55, 24.55], [4.48, 4.56, 24.96], [3.73, 5.93, 25.54], [4.21, 3.3, 25.99], [0.33, 1.32, 26.08], [4.1, 2.68, 44.41], [3.59, 5.65, 44.41], [2.86, 1.35, 43.55], [0.09, 4.32, 43.55], [1.22, 0.14, 42.85], [1.72, 3.1, 42.85], [4.08, 4.55, 41.68], [3.61, 1.58, 41.68], [2.62, 3.26, 40.97], [0.32, 0.29, 40.97], [1.24, 1.97, 40.16], [1.71, 4.94, 40.15], [4.08, 0.43, 39.15], [3.61, 3.4, 39.15], [2.66, 5.08, 38.34], [0.29, 2.11, 38.34], [1.24, 3.8, 37.54], [1.71, 0.83, 37.54], [4.08, 2.29, 36.52], [3.61, 5.26, 36.52], [2.66, 1.0, 35.72], [0.29, 3.97, 35.72], [1.24, 5.65, 34.91], [1.71, 2.68, 34.91], [4.08, 4.14, 33.9], [3.61, 1.17, 33.9], [2.66, 2.86, 33.09], [0.29, 5.83, 33.09], [1.24, 1.57, 32.29], [1.71, 4.54, 32.29], [4.11, 0.02, 31.25], [3.58, 2.98, 31.24], [2.67, 4.69, 30.49], [0.29, 1.72, 30.46], [1.2, 3.44, 29.69], [1.77, 0.46, 29.77], [4.19, 1.8, 28.51], [3.55, 4.81, 28.61], [2.6, 0.62, 27.94], [0.42, 3.7, 27.83], [1.13, 5.47, 27.13], [1.73, 2.23, 27.09]], "relaxed_positions_A": [[2.18, 4.46, 6.79], [1.32, 0.15, 7.0], [1.33, 2.82, 7.0], [1.98, 1.49, 7.68], [3.56, 1.49, 7.83], [3.47, 4.46, 8.18], [4.7, 2.93, 8.66], [4.7, 0.05, 8.66], [1.27, 1.49, 9.2], [1.12, 4.46, 9.58], [2.72, 4.46, 9.68], [3.43, 5.75, 10.37], [3.43, 3.16, 10.37], [2.39, 1.49, 10.91], [0.05, 4.46, 11.48], [1.06, 0.19, 12.09], [1.06, 2.78, 12.09], [0.35, 1.49, 12.79], [3.47, 1.49, 12.82], [3.69, 4.46, 13.2], [2.37, 2.97, 13.74], [2.37, 0.0, 13.74], [1.05, 1.49, 14.29], [1.27, 4.46, 14.67], [4.39, 4.46, 14.7], [3.68, 5.75, 15.4], [3.68, 3.16, 15.4], [4.7, 1.49, 16.01], [2.33, 4.46, 16.54], [1.31, 0.19, 17.15], [1.31, 2.78, 17.15], [2.02, 1.49, 17.85], [3.64, 1.49, 17.88], [3.42, 4.46, 18.25], [0.0, 2.97, 18.8], [0.0, 0.0, 18.8], [1.32, 1.49, 19.35], [1.1, 4.46, 19.73], [2.72, 4.46, 19.75], [3.43, 5.75, 20.46], [3.43, 3.16, 20.46], [2.41, 1.48, 21.05], [0.03, 4.47, 21.65], [1.05, 0.21, 22.15], [1.06, 2.79, 22.14], [0.36, 1.5, 22.85], [3.48, 1.52, 22.94], [3.7, 4.4, 23.53], [2.29, 3.06, 23.78], [2.43, 0.04, 23.9], [1.11, 1.53, 24.33], [1.29, 4.56, 24.59], [4.48, 4.56, 25.0], [3.73, 5.93, 25.6], [4.23, 3.3, 26.02], [0.35, 1.32, 26.09], [4.13, 2.66, 44.42], [3.62, 5.63, 44.41], [2.89, 1.32, 43.55], [0.12, 4.29, 43.55], [1.25, 0.11, 42.86], [1.75, 3.08, 42.86], [4.11, 4.53, 41.69], [3.64, 1.56, 41.69], [2.65, 3.24, 40.97], [0.35, 0.27, 40.97], [1.27, 1.95, 40.16], [1.74, 4.92, 40.16], [4.11, 0.41, 39.15], [3.64, 3.38, 39.15], [2.69, 5.06, 38.35], [0.32, 2.09, 38.35], [1.27, 3.77, 37.54], [1.74, 0.8, 37.54], [4.11, 2.26, 36.53], [3.64, 5.23, 36.53], [2.69, 0.98, 35.72], [0.32, 3.95, 35.72], [1.27, 5.63, 34.92], [1.74, 2.66, 34.92], [4.11, 4.12, 33.9], [3.64, 1.15, 33.9], [2.69, 2.83, 33.1], [0.32, 5.8, 33.1], [1.27, 1.55, 32.29], [1.74, 4.52, 32.29], [4.14, -0.01, 31.27], [3.61, 2.95, 31.25], [2.7, 4.66, 30.49], [0.32, 1.69, 30.46], [1.22, 3.41, 29.71], [1.8, 0.44, 29.77], [4.2, 1.78, 28.53], [3.58, 4.77, 28.63], [2.64, 0.58, 27.92], [0.44, 3.67, 27.85], [1.14, 5.44, 27.16], [1.75, 2.21, 27.12]], "largest_force_eV_per_A": 0.066}, "run_times": ["structure search with the learned potential PET-MAD and D3 (98 atoms): 325 s on 16 vCPUs (AMD EPYC).", "r²SCAN+rVV10 potentials and edges of a bulk crystal in our DFT code, 2 runs (6 to 28 atoms): 6 to 7 s each on 16 vCPUs (Intel Xeon).", "HSE06 band edges of a bulk crystal in our DFT code, 2 runs (6 to 28 atoms): 5 to 14 s each on 16 vCPUs (AMD EPYC, Intel Xeon).", "r²SCAN+rVV10 relaxation of a slab in our DFT code, 3 runs (42 to 98 atoms): 33 to 271 s each on 16 vCPUs (AMD EPYC, Intel Xeon).", "r²SCAN+rVV10 single point of a slab in our DFT code, 3 runs (42 to 98 atoms): 16 to 69 s each on 16 vCPUs (AMD EPYC, Intel Xeon)."]}